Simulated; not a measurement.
{"formula": "Ba3CeInS6", "space_group": "R-3c", "property": "effective masses", "method": {"name": "r²SCAN+rVV10 without spin–orbit coupling or phonons, as the bare bands' conductivity masses, averaged over each edge's carriers at 300 K", "program": "The DFT code and BoltzTraP2 26.3.1"}, "notes": ["A carrier's mass is the harmonic mean over directions.", "The distance to the next band is the least at one k-point, among the states within 0.1 eV of the edge.", "Spin–orbit coupling on its heavy atoms can change the masses markedly.", "The moments are held in their order, which a real crystal may have lost at 300 K. Another order, even of nearly the same energy, can halve or double a heavy mass.", "Values are capped at 50 mₑ. A heavier mass is only rough, and the interpolation's noise can make it far too light.", "The remaining notes are on the crystal's structure and ground state.", "r²SCAN leaves the 4f electron of trivalent Ce at the Fermi level, which can make an insulator a metal. A partly filled 4f shell has several states in r²SCAN, and a calculation can end in one that is up to 0.1 eV per atom above the lowest.", "r²SCAN+rVV10 can choose the wrong magnetic order, or give one to a crystal that really has none."], "caution": "Some of these results are doubtful; see the notes after them.", "values": {"electron_mass_mₑ": 30, "electron_masses_by_direction_mₑ": {"in the ab plane": 42, "along c": 20}, "electron_density_of_states_mass_mₑ": 14, "effective_density_of_conduction_states_at_300_K_per_cm3": 1.3e+21, "conduction_bottom_at": "Γ", "distance_to_the_next_conduction_band_of_its_spin_eV": 0.0, "hole_mass_mₑ": "over 50", "hole_masses_by_direction_mₑ": {"in the ab plane": "over 50", "along c": "over 50"}, "hole_density_of_states_mass_mₑ": 17, "effective_density_of_valence_states_at_300_K_per_cm3": 1.8e+21, "valence_top_at": "Γ", "distance_to_the_next_valence_band_of_its_spin_eV": 1.77}, "structure": {"cell": {"a": 12.136, "c": 14.048}, "sites": [["Ba", "18e", 0.3795, 0, 0.25], ["Ce", "6a", 0, 0, 0.25], ["In", "6b", 0, 0, 0], ["S", "36f", 0.028, 0.1866, 0.3869]], "relaxed_in": "r²SCAN+rVV10", "starting_structure": "a guess, made by putting other elements into another crystal's structure, and relaxing or resizing it with learned potentials"}, "ground_state": {"method": "r²SCAN+rVV10", "program": "dft", "energy_above_hull_meV_per_atom": 0, "magnetic_order": "antiferromagnetic", "kind_of_order_is_decided_in_this_method": false}, "notes_on_the_results": {"notes": ["Holes, whose edge lies at Γ: 160 mₑ in the ab plane and 190 along c, with a harmonic mean of 170. Their density-of-states mass, with all bands and valleys, is 17.0 mₑ. At the edge's own wavevector, the next band of its spin lies 1.85 eV lower. Among the states within 0.1 eV of the edge, that vertical distance falls to about 1.77 eV.", "The gap of these bands, 1.02 eV, is well under HSE06's, 3.15, so their edges may be other states than the real ones, or have other shapes.", "The conduction band may be cerium's 4f, which r²SCAN misplaces.", "The remaining notes are on the crystal's structure and ground state.", "The magnetic order is undecided, since the states that were compared may fill their orbitals differently.", "Beside the open 4f shell of trivalent Ce, the gap in r²SCAN+rVV10 usually opens at the 4f levels, and one of this size was typically a third of HSE06's in our tests."], "on_the_method": {"known_error": "We have no test on magnets or on bands as narrow as its electrons' and holes', whose masses depend strongly on the functional, and whose real carriers often hop as small polarons."}}, "run_times": {"this_property": ["r²SCAN+rVV10 single point with band energies, 6 runs (22 atoms, 80 k-points, spin-polarised): from 2.2 min (bands at 16 k-points) to 13 min (bands at 320 k-points) on 16 vCPUs, summing to 38 min.", "BoltzTraP2, band interpolation and Boltzmann transport (22 atoms, 16 bands, 184 irreducible k-points): 7 s on 4 vCPUs (AMD EPYC).", "Together these used 10 vCPU-hours."]}}